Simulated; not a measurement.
{"property": "energy of slip along a plane", "host": "GaP", "host_structure": "wurtzite", "slip": "slip by 1/3[1 -1 0 0] on (0 0 0 1), in the glide set", "series": ["The slip by 1/3[1 -1 0 0] on (0 0 0 1), in the glide set in wurtzite crystals", "Slip in wurtzite GaP"], "definition": "It's the generalised stacking-fault energy: the excess over the perfect crystal, for each unit of area, as the crystal above a plane slips on that below. Its highest value is the unstable fault energy, and isn't a dislocation's Peierls barrier. On the straight path the atoms and the cell relax only along the normal. No atom relaxes along the vector, and the plane keeps its smallest cell, so a lower route may exist. Where the plane has unlike gaps between its layers of atoms, the curve is for one of them, which the structure shows.", "method": "r²SCAN, with plane waves and PAW, in a leaning periodic cell of 12 atoms with no vacuum, and one slip plane in its 19 Å. The learned potential PET-MAD mapped 99 shifts, up to 0.8 Å to either side of the straight path. It found no route over 4% lower, and r²SCAN's top fell by under 2% when it was shaken and freed sideways. The plane waves faded out smoothly about a cutoff of 360 eV, with Gaussian smearing of 0.05 eV, and energies are taken to zero width. It was relaxed on 7×7×2 k-points, and its energy is on 12×12×3. The DFT code's search for lower electronic states ran on each final structure, and included magnetic ones. HSE06, PBEsol and LDA repeated the highest points and the end as single points on r²SCAN's structures, at 300, 300 and 300 eV. The structures were scaled by 0.997 for PBEsol and 0.989 for LDA, which brings the pure host to that functional's own volume. HSE06 took the coarser mesh, and its energies add r²SCAN's change from that to the finer one. There is no spin–orbit coupling, and no vibration or temperature. Neighbours are listed out to 2.88 Å, or to 1.22 times the nearest one's distance if that is more.", "known_errors": "The energy of slip hasn't been checked against measurements. Cells half as long again moved six curves' tops by 0.3% on average. A search on a wider grid, with about four times the points, found no lower unbroken path for any of 20 curves drawn at random.", "geometry_r2SCAN": {"vector_in_the_printed_cells_ang": [0.0, 2.218, 0.0], "its_length_ang": 2.218, "gap_between_the_atomic_planes_ang": 0.8}, "straight_path": {"highest_energy_mJ_per_m2": {"r2SCAN": 1408, "HSE06": 1430, "PBEsol": 1391, "LDA": 1455}, "agreement": "The methods agree on the sign. They span 64, or 5% of their mean size.", "its_share_of_the_vector": 0.5, "steepest_slope_r2SCAN_GPa": 21.06, "curve_r2SCAN": {"share_of_the_vector": [0.1, 0.2, 0.3, 0.4, 0.5, 0.6, 0.7, 0.8, 0.9, 1.0], "energy_mJ_per_m2": [231, 681, 1083, 1331, 1408, 1321, 1062, 647, 185, -52.1], "restoring_stress_GPa": [17.97, 20.55, 14.98, 7.29, -0.21, -7.74, -15.54, -21.16, -18.48, 0.0], "expansion_along_the_normal_ang": [0.03, 0.08, 0.14, 0.18, 0.2, 0.18, 0.14, 0.07, 0.0, -0.03], "gap_on_the_mesh_eV": [1.47, 0.95, 0.66, 0.53, 0.5, 0.54, 0.68, 0.98, 1.5, 1.78], "shortest_distance_across_the_plane_ang": ["P–Ga 2.28", "P–Ga 2.24", "P–Ga 2.22", "P–Ga 2.21", "P–Ga 2.21", "P–Ga 2.21", "P–Ga 2.22", "P–Ga 2.24", "P–Ga 2.28", "P–Ga 2.36"]}, "at_the_highest_point_r2SCAN": {"on_the_coarser_mesh_mJ_per_m2": 1408, "nearest_inequivalent_atoms": [{"element": "P", "height_ang": -3.67, "neighbours_ang": "4 Ga at 2.358", "bader_charge_e": -0.92}, {"element": "Ga", "height_ang": -2.87, "neighbours_ang": "1 P at 2.326, 3 P at 2.357", "bader_charge_e": 0.95}, {"element": "P", "height_ang": -0.55, "neighbours_ang": "2 Ga at 2.211, 1 Ga at 2.326", "bader_charge_e": -0.94}, {"element": "Ga", "height_ang": 0.55, "neighbours_ang": "2 P at 2.211, 1 P at 2.327", "bader_charge_e": 0.9}, {"element": "P", "height_ang": 2.87, "neighbours_ang": "1 Ga at 2.327, 3 Ga at 2.359", "bader_charge_e": -0.92}, {"element": "Ga", "height_ang": 3.68, "neighbours_ang": "4 P at 2.360", "bader_charge_e": 0.93}], "cell_ang": [[3.842, 0.0, 0.0], [1.921, 3.328, 0.0], [0.0, 1.109, 19.21]], "atoms_ang": ["Ga 1.921 1.109 0.315", "P 1.921 1.109 2.676", "Ga 3.842 2.218 3.474", "P 3.842 2.218 5.800", "Ga 1.921 2.218 6.893", "P 1.921 2.218 9.221", "Ga 3.842 3.328 10.022", "P 3.842 3.328 12.383", "Ga 1.921 2.218 13.190", "P 1.921 2.218 15.550", "Ga 3.842 3.328 16.357", "P 3.842 3.328 18.717"]}}, "energy_at_the_straight_path's_end_mJ_per_m2": {"r2SCAN": -52.1, "HSE06": -43.9, "PBEsol": -45.6, "LDA": -49.7}, "perfect_crystal_r2SCAN": {"space_group": "P6_3mc (186)", "unstrained_cell_to_which_the_indices_refer": {"a_ang": 3.842, "b_ang": 3.842, "c_ang": 6.338, "alpha": 90.0, "beta": 90.0, "gamma": 120.0}, "bulk_modulus_at_fixed_shape_and_sites_GPa": 88, "unstrained_gap_eV": 1.74, "atoms": [{"element": "Ga", "neighbours_ang": "3 P at 2.358, 1 P at 2.369", "bader_charge_e": 0.93}, {"element": "P", "neighbours_ang": "3 Ga at 2.358, 1 Ga at 2.369", "bader_charge_e": -0.93}]}, "run_times": ["r²SCAN relaxation of the perfect crystal, in the DFT code (4 atoms): 10 s on 8 vCPUs (AMD EPYC).", "a search of paths of slip on the learned potential PET-MAD (8 atoms): 20 s on 16 vCPUs (Intel Xeon).", "r²SCAN single points of the perfect crystal, in the DFT code (12 atoms): 18 s on 8 vCPUs (AMD EPYC 9755).", "r²SCAN relaxations and single points along a slip, in the DFT code, 2 runs (12 atoms): 77 to 362 s each on 16 vCPUs (AMD EPYC 9755).", "HSE06 single points on r²SCAN's structures, in the DFT code (12 atoms): 123 s on 16 vCPUs (AMD EPYC 9755).", "PBEsol search for the perfect crystal's volume, in the DFT code (4 atoms): 21 s on 8 vCPUs (Intel Xeon).", "PBEsol single points on r²SCAN's structures, in the DFT code (12 atoms): 36 s on 16 vCPUs (AMD EPYC 9755).", "LDA search for the perfect crystal's volume, in the DFT code (4 atoms): 18 s on 8 vCPUs (Intel Xeon).", "LDA single points on r²SCAN's structures, in the DFT code (12 atoms): 30 s on 16 vCPUs (AMD EPYC 9755)."]}